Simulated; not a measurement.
{"material": "Fd-3m Si(100) on P4/nmm SnO(001)", "family": "junctions of semiconductors and insulators", "design": {"substrate": "SnO", "film": "Si", "fit": 1}, "method": "One abrupt interface between two stoichiometric slabs in vacuum, at 0 K, with the film strained to the substrate. Indices are on the axes of each space group's standard setting. Each crystal was relaxed beforehand in r²SCAN+rVV10 in VASP. The learned potential PET-MAD ranked its faces and endings, and with D3 chose the arrangement, and but for magnetic metals and some other magnets set the film's thinning and inner displacements and each slab's far face, which DFT holds as they are. r²SCAN+rVV10 in our DFT code (PAW, 480 eV, dipole correction) relaxed up to 6 Å on each side of the interface, and the same atoms of each slab alone, for up to three pairs of endings. The values are those of the pair with the highest work of separation less the cost of its two cuts, which is the potential's less what the bare slabs gain in DFT. Band edges are those of the unstrained bulk crystals in HSE06, plus any spin–orbit shift from r²SCAN in VASP, lined up by the atoms' potentials in each slab's middle, and followed to the interface along any field there.", "check_against_measurements": {"summary": "The valence offsets were compared with published measurements on 103 pairs, whatever face was measured, and the conduction offsets on 40, many of them derived from measured gaps. They were 0.91 and 0.93 eV off (root mean square). Half of the valence offsets were within 0.38 eV, but 19 missed by over 1 eV, and the worst by 3.9 eV. Sorted afterwards, those with a face that is said to be made neutral by a partly filled plane, or with a warning of a field, did no better than predicting no change, and those with a gap of over 6 eV were about 1.2 eV off. The work and the dipole are unchecked. About a fifth of the library was added after this comparison: most of its magnets, ordered alloys and semimetals, every crystal of over 24 atoms, and those with Pr, Nd or a noble gas.", "properties": {"valence offset": {"bar": "missed, with a mean error in a change of 0.92 eV, against a bar of 0.35 and 1.76 for predicting no change", "least_change_taken_as_resolved": "0.95 eV"}, "conduction offset": {"bar": "missed, with a mean error in a change of 0.70 eV, against a bar of 0.35 and 1.42 for predicting no change", "least_change_taken_as_resolved": "0.95 eV"}}}, "known_limit": "Our DFT code often warns that a k-mesh, which is shifted off Γ, lacks the crystal's symmetry. For 107 bulk crystals with that warning, the HSE06 gaps were within 0.1 eV of VASP's. Its effect on the slabs is untested.", "warnings": ["Nothing tests how far the two crystals would react in time, or whether this interface could be grown. Other faces, endings or oxygen contents can give very different values."], "caution": "Some of these results are doubtful; see the notes after them.", "substrate": {"formula": "SnO", "space_group": "P4/nmm", "lattice_lengths_A": [3.797, 3.797, 4.771], "face": "(001)", "cells_in_the_ending": 1, "outer_planes_before_relaxing": "Sn, O₂ at 1.2 Å, Sn at 2.3 Å", "on_the_relaxed_bare_face": "each element's outermost atom lies at a depth of 0.0 Å for Sn and 1.2 Å for O", "hse06_gap_eV": 0.24, "r2scan_rvv10_gap_without_spin_orbit_coupling_eV": -0.01, "spin_orbit_coupling_included": true, "bare_ionisation_energy_eV": 4.37, "bare_electron_affinity_eV": 4.12}, "film": {"formula": "Si", "space_group": "Fd-3m", "lattice_lengths_A": [5.431, 5.431, 5.431], "face": "(100)", "cells_in_the_ending": 1, "outer_planes_before_relaxing": "Si, Si at 1.4 Å, Si at 2.7 Å", "note": "The lattice lengths are the unstrained crystal's, and the bare levels the strained film's.", "hse06_gap_eV": 1.12, "r2scan_rvv10_gap_without_spin_orbit_coupling_eV": 0.72, "spin_orbit_coupling_included": false, "bare_ionisation_energy_eV": 5.59, "bare_electron_affinity_eV": 4.48}, "fit": "1 cell of Si(100) on 1 of SnO(001), with [01-1] along [100], in 14.4 Å² and 39 atoms; the film is strained by −1.1% and −1.1% in the plane and +1.0% along its normal", "values": {"valence_offset_eV": -0.3, "conduction_offset_eV": 0.57, "work_of_separation_J_per_m2": 1.42, "shortest_distance_across_A": 2.57, "interface_dipole_eV": 0.93, "alignment": "straddling (type I), with the lower conduction edge in SnO and the higher valence edge in SnO"}, "standard_errors": {}, "definitions": {"valence_offset_eV": "The film's valence edge less the substrate's.", "conduction_offset_eV": "The film's conduction edge less the substrate's.", "work_of_separation_J_per_m2": "The energy to part the interface into two relaxed slabs, with the film still strained.", "shortest_distance_across_A": "The shortest distance between an atom of the substrate and one of the film.", "interface_dipole_eV": "How far joining raises the film's levels against the substrate's, from where a common vacuum level puts them."}, "search": ["the learned potential PET-MAD, with D3's dispersion, relaxed 32 placings, and has a work of separation of 1.54 J/m² for this one", "SnO ends, before relaxing and in one cell of its face, in Sn, O₂ at 1.2 Å, Sn at 2.3 Å", "Si ends, before relaxing and in one cell of its face, in Si, Si at 1.4 Å, Si at 2.7 Å", "the far face of Si, away from the interface, is capped with hydrogen, which the count of atoms includes"], "other_endings": [], "bonding": "shortest distance across 2.57 Å (Si–Sn, the film's atom first); contacts within 1.17 times their covalent radii and 0.7 Å of both atoms' shortest: Si–Sn 13.9 per nm² at 2.57–2.58 Å", "structure": {"cell_A": [[3.797, 0.0, 0.0], [0.0, 3.797, 0.0], [0.0, 0.0, 60.48]], "symbols": "Sn O O Sn Sn O O Sn Sn O O Sn Sn O O Sn Sn O O Sn Si Si Si Si Si Si Si Si Si Si Si Si Si Si Si Si Si H H", "substrate_atoms": 20, "positions_from_the_learned_potential_A": [[3.79, 1.9, 6.92], [3.79, 0.0, 8.08], [1.89, 1.9, 8.08], [1.89, 0.0, 9.23], [0.0, 1.9, 11.82], [0.0, 0.0, 12.98], [1.9, 1.9, 12.98], [1.9, 0.0, 14.13], [0.0, 1.9, 16.6], [0.0, 0.0, 17.75], [1.9, 1.9, 17.75], [1.9, 0.0, 18.9], [0.0, 1.9, 21.37], [0.0, 0.0, 22.52], [1.9, 1.9, 22.52], [1.9, 0.0, 23.67], [0.01, 1.89, 26.18], [0.01, 3.79, 27.51], [1.9, 1.9, 27.24], [1.9, 3.78, 28.51], [1.6, 1.89, 52.18], [1.93, 3.79, 50.88], [0.03, 3.78, 49.51], [3.79, 1.88, 48.14], [1.89, 1.88, 46.77], [1.89, 3.78, 45.4], [3.79, 3.78, 44.03], [3.79, 1.88, 42.65], [1.89, 1.88, 41.28], [1.89, 3.78, 39.91], [3.79, 3.78, 38.54], [3.79, 1.88, 37.17], [1.89, 1.88, 35.8], [1.89, 3.78, 34.43], [3.79, 3.78, 33.06], [3.8, 1.88, 31.68], [1.9, 1.88, 30.32], [2.14, 1.89, 53.56], [0.13, 1.89, 52.39]], "relaxed_positions_A": [[3.79, 1.9, 6.92], [3.79, 0.0, 8.08], [1.89, 1.9, 8.08], [1.89, 0.0, 9.23], [0.0, 1.9, 11.82], [0.0, 0.0, 12.98], [1.9, 1.9, 12.98], [1.9, 0.0, 14.13], [0.0, 1.9, 16.6], [0.0, 0.0, 17.75], [1.9, 1.9, 17.75], [1.9, 0.0, 18.9], [0.0, 1.9, 21.37], [0.0, 0.0, 22.52], [1.9, 1.9, 22.52], [1.9, 0.0, 23.67], [-0.0, 1.94, 26.21], [0.0, 3.87, 27.56], [1.9, 2.04, 27.18], [1.9, 3.74, 28.57], [1.6, 1.8, 52.19], [1.93, 3.7, 50.89], [0.03, 3.7, 49.52], [3.8, 1.8, 48.15], [1.9, 1.79, 46.78], [1.9, 3.69, 45.41], [3.8, 3.69, 44.04], [3.8, 1.79, 42.67], [1.9, 1.79, 41.3], [1.9, 3.69, 39.92], [3.8, 3.69, 38.55], [3.8, 1.79, 37.18], [1.9, 1.79, 35.81], [1.9, 3.69, 34.43], [3.8, 3.68, 33.05], [3.8, 1.78, 31.67], [1.9, 1.83, 30.31], [2.14, 1.8, 53.57], [0.13, 1.81, 52.4]], "largest_force_eV_per_A": 0.039}, "notes_on_the_results": {"warnings": ["r²SCAN all but closes SnO's gap, so its edges are less sure.", "Alone, the slab of Si has states deep in its gap, as a face that isn't fully reconstructed does. Its bare levels, the dipole and the work may therefore be far from a real surface's, and so may the line-up where the crystals hardly bond."]}, "run_times": ["structure search with the learned potential PET-MAD and D3 (39 atoms): 72 s on 16 vCPUs (AMD EPYC).", "r²SCAN+rVV10 potentials and edges of a bulk crystal in our DFT code, 2 runs (2 to 4 atoms): 5 to 7 s each on 16 vCPUs (Intel Xeon).", "HSE06 band edges of a bulk crystal in our DFT code, 2 runs (2 to 4 atoms): 6 to 8 s each on 16 vCPUs (AMD EPYC, Intel Xeon).", "r²SCAN+rVV10 relaxation of a slab in our DFT code, 3 runs (19 to 39 atoms): 33 to 215 s each on 16 vCPUs (Intel Xeon).", "r²SCAN+rVV10 single point of a slab in our DFT code, 3 runs (19 to 39 atoms): 12 to 59 s each on 16 vCPUs (Intel Xeon)."]}